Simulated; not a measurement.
{"reaction": "Ni(Me-amd)2 + AlH3 → NiH(Me-amd) + AlH2(Me-amd)", "what": "Exchange of ligands in the gas: Me-amd on Ni changes places with H on the Al of AlH3.", "abbreviations": {"Me-amd": "N,N'-dimethylacetamidinate, C4H9N2"}, "about": "One reaction of two uncharged molecules in the gas. The first is a precursor for atomic layer or chemical vapour deposition, a fragment of one or the product of its earlier exchanges, and the other a co-reactant, etchant, by-product or radical that it may meet. Such reactions run where doses overlap, and are only analogues of those on a surface. The reaction was listed by rule, so the same pair may react faster in another way, and its molecules may never have been made. Each is taken as a monomer, though some, such as BH3 and many of Al's, dimerise. Formulas show which atoms are joined, and no multiple bonds.", "method": {"program": "PySCF 2.15.1, in Gaussian basis sets with density fitting. Elements beyond Kr have scalar-relativistic core potentials, and lighter ones no relativity.", "search": "The learned potential OrbMol-v2 searched each molecule's shapes, conformers and spins. It sought the path from random guesses with the bonds half made, and by drawing the free molecules together, and followed each saddle down on both sides. Isomers of one complex are taken to interconvert freely.", "structures": "The lowest few forms of each molecule and the lowest path's saddles were relaxed in ωB97X-D3(BJ), in def2-TZVP with def2-SVP on C and H. So were that path's intermediates, and the reactants' complex and the deepest one where the potential binds them by over 34 kJ/mol, in one whole spin. That functional also gave the harmonic vibrations (by finite differences), the dipoles, the Mayer bond orders and the Hirshfeld charges, whose free atoms are spherical, spin-restricted Hartree–Fock ones.", "energies": "Single points on those structures in def2-TZVPD, with no counterpoise correction. ωB97M-V is the main method, and each molecule has the spin that is lowest in it. Open shells are unrestricted, and so is a singlet saddle, pair's complex or molecule with a partly filled d shell, where ωB97X-D3(BJ) finds that lower. Those states were tested for stability only in that functional, from which the others start. The d⁰ molecules of Cr, Ru and Os were tested too, unless a doubt says otherwise, but are taken as open shells only where all four functionals prefer that by 8 kJ/mol or more, since exact exchange favours it. Other singlet molecules are restricted and untested. r²SCAN has no exact exchange, and usually puts barriers too low. Spin–orbit coupling is left out, but for the levels of free O, OH and halogen atoms, which are from separate first-order PBE0 runs in our DFT code.", "thermal_terms": "Ideal gases at 1 bar, of rigid rotors with unscaled harmonic vibrations, each in one conformer. The entropy of modes under about 100 cm⁻¹ is damped by Grimme's formula. All the methods share these terms.", "rates": "Transition-state theory from the free reactants over each saddle, with Eckart's tunnelling. That is in series with their meeting, as hard spheres 5 Å across, and with the products' parting, by detailed balance with such a meeting (or for a single product, with its falling apart at kT/h). They're forward rates, in the limit of high pressure, with any complex in a steady state. An error of 10 kJ/mol changes one eightfold at 300 °C. The shared entropies' error can be tenfold too, and isn't in the spread."}, "known_errors": ["Against measurements on small molecules, ωB97M-V missed three of our five marks. Its reaction enthalpies are off by 7 kJ/mol on average (8%) in 27 cases with no transition metal, which passed, and by 20 (24%) in 14 with one, which missed. Its 16 rates of abstraction are off threefold on average, which passed. Its 12 other rates are off twentyfold, and their changes between like cases by 106%, which missed. The worst are its only two of transition metals: Ti(NMe2)4 with NH3 is ten million times too slow, for no known reason, and Fe(CO)4 with H2, which changes spin, 20,000 times too fast. Its 20 activation energies are off by 7 kJ/mol (42%), which missed. In that order CCSD(T), which lacks that Ti case, is off by 6%, 16%, elevenfold, eightfold and 21%. Four more cases have no calculated rate. Nearly all the rates are of silanes and germanes, and none is of Mo, W, Ru, Rh or Ir, nor of an exchange between centres, a silylation, an addition to an oxo or a transfer of O.", "In 47 random cases with a rate, most of them small, a separate search from other random starts gave one over ten times higher in 1 (2%), by 300,000 times, and over ten times lower in 2.", "DFT refines only the potential's lowest saddle for a stage, unless that fails. "], "molecules": {"Ni(Me-amd)2": {"spin": "singlet", "other_spins_over_it_kJ_mol": {"triplet": {"ωB97M-V": 24.0, "PW6B95-D3(BJ)": 24.0, "PBE0-D3(BJ)": 18.0, "r²SCAN-D4": 35.5}}, "reacting_bonds": ["Ni–N 1.92 Å, order 0.61; summed over that group's 2 donor atoms, 1.21"], "charges_e": ["Ni +0.18"], "dipole_D": 0.03, "symmetry_number": 2}, "AlH3": {"spin": "singlet", "reacting_bonds": ["Al–H 1.59 Å, order 0.95"], "charges_e": ["Al +0.49"], "dipole_D": 0.0, "symmetry_number": 6}, "NiH(Me-amd)": {"spin": "triplet", "other_spins_over_it_kJ_mol": {"singlet, as one determinant that mixes spins (⟨S²⟩ is 0.54 in ωB97M-V), so the pure spin's gap can be twice this": {"ωB97M-V": 22.7, "PW6B95-D3(BJ)": 19.1, "PBE0-D3(BJ)": 24.6, "r²SCAN-D4": 21.7}}, "reacting_bonds": ["Ni–H 1.54 Å, order 0.98"], "charges_e": ["Ni +0.29"], "dipole_D": 3.33, "symmetry_number": 1}, "AlH2(Me-amd)": {"spin": "singlet", "reacting_bonds": ["Al–N 1.93 Å, order 0.66; summed over that group's 2 donor atoms, 1.31"], "charges_e": ["Al +0.39"], "dipole_D": 4.77, "symmetry_number": 2}}, "reaction_enthalpy_at_298_K_kJ_mol": {"ωB97M-V": -57.5, "PW6B95-D3(BJ)": -54.7, "PBE0-D3(BJ)": -62.4, "r²SCAN-D4": -46.8, "range": "15.6 kJ/mol, 28% of their mean size", "signs": "agree"}, "of_which_zero_point_kJ_mol": 1.9, "reaction_entropy_at_298_K_J_mol_K": 59.8, "ωB97M-V_reaction_free_energy_at_1_bar_kJ_mol": {"100 °C": -80.6, "200 °C": -87.9, "300 °C": -95.4, "400 °C": -103.1}, "paths": [{"whole_spin": "singlet", "tries": 96, "path": "The lowest found. A lower one may exist.", "stages": [{"saddle_between": "the reactants' complex and an intermediate with both the old and the new bonds, by descents in DFT", "imaginary_mode_cm-1": "62i", "enthalpy_over_the_free_reactants_at_298_K_kJ_mol": {"ωB97M-V": -136.6, "PW6B95-D3(BJ)": -141.7, "PBE0-D3(BJ)": -147.0, "r²SCAN-D4": -140.7, "range": "10.4 kJ/mol, 7% of their mean size", "signs": "agree"}, "of_which_zero_point_kJ_mol": 12.1, "entropy_at_298_K_J_mol_K": -167.1, "parting": ["Ni–N 1.97 Å, order 0.44; summed over that group's 2 donor atoms, 0.68", "Al–H 1.67 Å, order 0.69"], "forming": ["Ni–H 1.82 Å, order 0.28", "Al–N 1.96 Å, order 0.61"], "other_bonds_between_the_two": ["Ni–Al 2.63 Å, order 0.20"], "charge_on_the_first_reactants_atoms_e": 0.23, "spin_on_them": 0.05, "structure_Å": "Ni 0.00 0.00 0.00; C -2.33 0.22 2.12; H -2.12 -0.80 2.48; H -1.87 0.93 2.84; H -3.42 0.37 2.14; N -1.76 0.38 0.81; C -2.21 1.16 -0.13; C -3.34 2.14 -0.01; H -4.07 1.96 -0.81; H -2.95 3.16 -0.13; H -3.84 2.07 0.96; N -1.51 1.01 -1.30; C -1.47 2.12 -2.25; H -2.47 2.34 -2.68; H -1.08 3.04 -1.79; H -0.81 1.84 -3.08; C 2.47 -0.23 -1.93; H 3.49 0.21 -1.99; H 2.55 -1.32 -2.11; H 1.88 0.20 -2.75; N 1.82 0.09 -0.68; C 2.27 -0.34 0.50; C 3.60 -1.00 0.73; H 4.01 -0.73 1.71; H 4.33 -0.73 -0.05; H 3.48 -2.09 0.71; N 1.34 -0.18 1.43; C 1.45 -0.80 2.74; H 2.33 -0.43 3.29; H 1.52 -1.90 2.69; H 0.56 -0.55 3.33; Al -1.51 -0.82 -2.00; H -2.97 -1.44 -1.81; H -0.44 -1.51 -0.91; H -0.88 -0.72 -3.46"}, {"no_barrier": "On the potential the free products can fall together into an intermediate with both the old and the new bonds with no barrier. ωB97X-D3(BJ) single points at 23 places on that approach, from +24 to -193 kJ/mol over those molecules in their lowest spins, show none over 4 kJ/mol, though one between two of them wouldn't show, and that functional and basis tend to bind more than ωB97M-V does."}], "lowest_complexes_found": [{"what": "the products' complex", "enthalpy_over_the_free_reactants_at_298_K_kJ_mol": {"ωB97M-V": -231.5, "PW6B95-D3(BJ)": -223.9, "PBE0-D3(BJ)": -228.9, "r²SCAN-D4": -241.3, "range": "17.4 kJ/mol, 8% of their mean size", "signs": "agree"}, "entropy_at_298_K_J_mol_K": -185.0, "parting": ["Ni–N 1.88 Å, order 0.59", "Al–H 3.92 Å, order 0.00"], "forming": ["Ni–H 1.46 Å, order 1.00", "Al–N 1.91 Å, order 0.76"], "other_bonds_between_the_two": ["N–Al 1.94 Å, order 0.64"], "charge_on_the_first_reactants_atoms_e": 0.16}, {"what": "an intermediate with both the old and the new bonds", "enthalpy_over_the_free_reactants_at_298_K_kJ_mol": {"ωB97M-V": -217.4, "PW6B95-D3(BJ)": -215.2, "PBE0-D3(BJ)": -221.2, "r²SCAN-D4": -235.4, "range": "20.2 kJ/mol, 9% of their mean size", "signs": "agree"}, "entropy_at_298_K_J_mol_K": -180.9, "parting": ["Ni–N 1.90 Å, order 0.60", "Al–H 1.75 Å, order 0.46"], "forming": ["Ni–H 1.54 Å, order 0.55", "Al–N 1.89 Å, order 0.76"], "other_bonds_between_the_two": ["Ni–Al 2.46 Å, order 0.34"], "charge_on_the_first_reactants_atoms_e": 0.13}, {"what": "the reactants' complex", "enthalpy_over_the_free_reactants_at_298_K_kJ_mol": {"ωB97M-V": -142.0, "PW6B95-D3(BJ)": -141.7, "PBE0-D3(BJ)": -144.0, "r²SCAN-D4": -144.0, "range": "2.3 kJ/mol, 2% of their mean size", "signs": "agree"}, "entropy_at_298_K_J_mol_K": -156.2, "parting": ["Ni–N 1.94 Å, order 0.48; summed over that group's 2 donor atoms, 0.96", "Al–H 1.62 Å, order 0.88"], "forming": ["Ni–H 2.42 Å, order 0.06", "Al–N 2.00 Å, order 0.51"], "charge_on_the_first_reactants_atoms_e": 0.33}]}, {"whole_spin": "triplet", "tries": 200, "path": "The lowest found. A lower one may exist.", "stages": [{"no_barrier": "On the potential the free reactants can fall together into an intermediate with both the old and the new bonds with no barrier. ωB97X-D3(BJ) single points at 21 places on that approach, from -29 to -193 kJ/mol over those molecules in their lowest spins, show none over 4 kJ/mol, though one between two of them wouldn't show, and that functional and basis tend to bind more than ωB97M-V does."}, {"saddle_between": "an intermediate with both the old and the new bonds and the products' complex, by descents on the potential, whose saddle is like this one", "imaginary_mode_cm-1": "152i", "enthalpy_over_the_free_reactants_at_298_K_kJ_mol": {"ωB97M-V": -155.5, "PW6B95-D3(BJ)": -158.8, "PBE0-D3(BJ)": -166.7, "r²SCAN-D4": -160.2, "range": "11.2 kJ/mol, 7% of their mean size", "signs": "agree"}, "of_which_zero_point_kJ_mol": 12.1, "entropy_at_298_K_J_mol_K": -147.2, "parting": ["Ni–N 2.25 Å, order 0.22", "Al–H 1.76 Å, order 0.59"], "forming": ["Ni–H 1.71 Å, order 0.39", "Al–N 1.93 Å, order 0.69; summed over that group's 2 donor atoms, 1.03"], "other_bonds_between_the_two": ["Ni–Al 2.33 Å, order 0.45", "Ni–H 1.71 Å, order 0.40"], "charge_on_the_first_reactants_atoms_e": 0.05, "spin_on_them": 1.82, "structure_Å": "Ni 0.00 0.00 0.00; C -3.04 -1.12 0.57; H -3.73 -0.34 0.95; H -3.65 -1.85 0.00; H -2.65 -1.65 1.45; N -1.93 -0.59 -0.19; C -2.09 0.19 -1.25; C -3.41 0.51 -1.89; H -4.20 -0.19 -1.58; H -3.72 1.53 -1.61; H -3.32 0.49 -2.99; N -0.94 0.70 -1.66; C -0.85 1.65 -2.74; H -1.43 2.58 -2.56; H 0.20 1.95 -2.87; H -1.19 1.23 -3.71; C 1.32 0.40 4.60; H 1.91 1.33 4.62; H 0.31 0.63 4.99; H 1.80 -0.31 5.30; N 1.29 -0.10 3.24; C 0.75 -1.26 2.89; C 0.25 -2.25 3.90; H -0.44 -1.76 4.59; H 1.09 -2.64 4.50; H -0.26 -3.10 3.42; N 0.74 -1.42 1.58; C 0.48 -2.71 0.96; H 0.79 -2.66 -0.09; H 1.06 -3.53 1.43; H -0.59 -2.98 0.97; Al 1.70 0.58 1.48; H 0.15 1.26 1.15; H 3.01 1.47 1.63; H 1.69 0.18 -0.23"}]}], "rates": {"whole_spin": "triplet", "°C": [100, 200, 300, 400], "log10_rate_constant_cm3_per_molecule_and_s": {"ωB97M-V": [-9.4, -9.3, -9.3, -9.2], "PW6B95-D3(BJ)": [-9.4, -9.3, -9.3, -9.2], "PBE0-D3(BJ)": [-9.4, -9.3, -9.3, -9.2], "r²SCAN-D4": [-9.4, -9.3, -9.3, -9.2], "range": [0.0, 0.0, 0.0, 0.0]}, "ωB97M-V_log10_chance_per_collision": [0.0, 0.0, 0.0, 0.0], "ωB97M-V_limited_at_300_°C_by": "the reactants' meeting, so this is only a ceiling, and the need to line up can make the real rate far lower", "ωB97M-V_tunnelling_factor_at_the_highest_saddle": [1.0, 1.0, 1.0, 1.0]}, "doubts": ["Some of these results are doubtful; see the notes after them."], "notes_on_the_results": {"doubts": ["The singlet saddle mixes spins (⟨S²⟩ is 0.66 in ωB97M-V, for 0), so one determinant describes it poorly, and nothing was projected out.", "A complex mixes spins (⟨S²⟩ is 0.18 in ωB97M-V, for 0), so one determinant describes it poorly, and nothing was projected out.", "The rate is the triplet path's, which the reactants in their lowest spins can reach only by a change of spin. That crossing wasn't calculated, and can make it far slower.", "Its highest saddle lies below the free reactants in electronic energy, where transition-state theory overstates the rate.", "At 100 °C and 1 bar a complex's free energy in ωB97M-V is 83 kJ/mol under both the free reactants' and the products'. So once collisions have cooled it the pair can be held there, and the products may come far more slowly than this rate, which counts only free reactants."]}, "run_times": ["search over shapes, conformers and spins, with the learned potential OrbMol-v2 (31 atoms): 342 s on 16 vCPUs (AMD EPYC).", "ωB97X-D3(BJ) relaxations and vibrations, and single points in four functionals, in PySCF (31 atoms): 16,177 s on 16 vCPUs (AMD EPYC).", "search over shapes, conformers and spins, with the learned potential OrbMol-v2, 3 runs (4 to 18 atoms): 13 to 85 s each on 4 vCPUs (AMD EPYC, Intel Xeon).", "ωB97X-D3(BJ) relaxations and vibrations, and single points in four functionals, in PySCF (4 atoms): 15 s on 4 vCPUs (AMD EPYC).", "ωB97X-D3(BJ) relaxations and vibrations, and single points in four functionals, in PySCF, 2 runs (17 to 18 atoms): 663 to 4,015 s each on 8 vCPUs (AMD EPYC).", "search for a reaction's path, with the learned potential OrbMol-v2, 3 runs (35 atoms): 1,698 to 3,614 s each on 16 vCPUs (AMD EPYC, Intel Xeon).", "ωB97X-D3(BJ) saddle search and vibrations, and single points in four functionals, in PySCF, 2 runs (35 atoms): 13,409 to 54,666 s each on 16 vCPUs (AMD EPYC, Intel Xeon).", "ωB97X-D3(BJ) single points along a path, in PySCF, 2 runs (35 atoms): 7,776 to 12,309 s each on 16 vCPUs (AMD EPYC, Intel Xeon).", "ωB97X-D3(BJ) relaxation of a complex, its vibrations, and single points in four functionals, in PySCF, 3 runs (35 atoms): 7,069 to 27,075 s each on 16 vCPUs (AMD EPYC, Intel Xeon)."]}